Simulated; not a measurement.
{"formula": "BaCuH3", "space_group": "Cmc2_1", "property": "Bader charges", "method": {"name": "r²SCAN, with Bader's analysis of the density", "program": "our DFT code", "known_error": "In our tests on over 100 crystals, our DFT code's and VASP's mean charges of an element differed by 0.01 e in the median, and by about 0.3 e at most, in perchlorates, where our DFT code's match a calculation with all the electrons."}, "notes": ["Sites are numbered by element in the order of the structure's list, and are given only where an element's atoms differ by 0.05 e or more.", "A Bader charge is not an oxidation state: in a salt it's usually smaller, and in an alloy it also counts how the atoms share the space.", "Our own script averages the atoms' charges, and gives any maximum of the density on a bond between two like atoms of a non-metal or metalloid to those atoms.", "The remaining notes are on the crystal's structure and ground state.", "The gap in r²SCAN is typically 20 to 30% too narrow, by our tests."], "values": {"mean_charges_e": {"Ba": 1.43, "Cu": 0.16, "H": -0.53}, "charges_of_unlike_sites_e": {"H1": -0.46, "H2": -0.57}, "mean_basin_volumes_Å3": {"Ba": 27.2, "Cu": 16.1, "H": 9.2}}, "structure": {"cell": {"a": 5.19, "b": 11.319, "c": 4.832}, "sites": [["Ba", "4a", 0, 0.1392, 0], ["Cu", "4a", 0, 0.4338, 0.0381], ["H", "4a", 0, 0.4374, 0.3861], ["H", "8b", 0.2457, 0.1466, 0.4922]], "relaxed_in": "r²SCAN", "starting_structure": "a guess, made by putting other elements into another crystal's structure, and relaxing or resizing it with learned potentials"}, "ground_state": {"method": "r²SCAN", "program": "our DFT code", "energy_above_hull_meV_per_atom": 0, "magnetic_order": "none"}, "run_times": {"this_property": ["Our DFT code, r²SCAN single point with Bader charges (10 atoms, 256 k-points): 26 s on 4 vCPUs (Intel Xeon)."]}}